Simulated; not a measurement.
{"series": "Paramagnetic pairs with N on a site of O in α-quartz SiO₂, at the charge 0", "what_changes": "its partner (a small v is a vacancy)", "about": "These values are gathered from the members' own records, and the series may have further members that aren't given here. A pair of members is compared in the methods that have both. The methods disagree on it if two put it in opposite orders, each by more than any stated margin, and it's otherwise too close to tell if one is within that margin. Signs are counted likewise. A percentage is null where the mean size is within the margin. Agreement between methods doesn't show that they're right.", "quantities": [{"quantity": "the principal hyperfine coupling of ¹⁷O, for the shell and along the axis where it's largest in HSE06, in MHz", "methods_and_checks": ["These are calculated by DFT in VASP, in HSE06, a dielectric-dependent PBE0, r²SCAN and PBEsol, all at HSE06's static structure, with no spin–orbit coupling. Even in the hybrids, a small isotropic part can be off by tens of per cent or more for that reason, as each record's tests on radicals show. Each cell has one k-point. For the same spin density a coupling goes as 1/S. Against measured couplings, HSE06's median error in size was 7% for nuclei other than transition-metal guests' own, which passed our check, and 39% for those, which missed it: d³ and d⁵ ions were too small, and the d⁷ and d⁸ ions of Co, Ni and Cu too large."], "members": [{"member": "Al_Si, S = 1", "HSE06": -15.9, "DD-PBE0": -14.1, "r²SCAN": -20.1, "PBEsol": -19.9}, {"member": "B_Si, S = 1", "note": "another state is close", "HSE06": -32.3, "DD-PBE0": -30.1, "r²SCAN": -37.5, "PBEsol": -34.4}, {"member": "C_O, S = 1/2", "HSE06": -29.3, "DD-PBE0": -28.4, "r²SCAN": -32.3, "PBEsol": -31.3}, {"member": "C_Si, S = 1/2", "HSE06": -50.7, "DD-PBE0": -50.1, "r²SCAN": -54.9, "PBEsol": -53.2}, {"member": "Ga_Si, S = 1", "HSE06": -14.8, "DD-PBE0": -13.3, "r²SCAN": -18.5, "PBEsol": -18.9}, {"member": "Ge_Si, S = 1/2", "HSE06": -17.0, "DD-PBE0": -16.6, "r²SCAN": -21.0, "PBEsol": -19.7}, {"member": "Mg_Si, S = 1/2", "HSE06": -105.0, "DD-PBE0": -107.0, "r²SCAN": -117.0, "PBEsol": -94.9}, {"member": "S_O, S = 1/2", "HSE06": -17.1, "DD-PBE0": -17.3, "r²SCAN": -20.1, "PBEsol": -17.2}, {"member": "Sn_Si, S = 1/2", "HSE06": -19.0, "DD-PBE0": -18.5, "r²SCAN": -23.2, "PBEsol": -21.7}], "agreement": {"margin": 1.0, "all methods": {"on_each_member's_sign": {"agree": 9, "disagree": 0}, "on_each_pair's_order": {"agree": 30, "disagree": 2, "too_close_to_tell": 4}}, "DD-PBE0 against HSE06": {"on_each_member's_sign": {"agree": 9, "disagree": 0}, "on_each_pair's_order": {"agree": 34, "disagree": 0, "too_close_to_tell": 2}, "mean_difference": 0.633, "mean_absolute_difference_as_percent_of_the_mean_size": 3.4, "mean_absolute_difference_in_changes_between_members_as_percent_of_their_mean_size": 5.0}, "r²SCAN against HSE06": {"on_each_member's_sign": {"agree": 9, "disagree": 0}, "on_each_pair's_order": {"agree": 33, "disagree": 0, "too_close_to_tell": 3}, "mean_difference": -4.83, "mean_absolute_difference_as_percent_of_the_mean_size": 14.4, "mean_absolute_difference_in_changes_between_members_as_percent_of_their_mean_size": 8.6}, "PBEsol against HSE06": {"on_each_member's_sign": {"agree": 9, "disagree": 0}, "on_each_pair's_order": {"agree": 30, "disagree": 2, "too_close_to_tell": 4}, "mean_difference": -1.12, "mean_absolute_difference_as_percent_of_the_mean_size": 10.1, "mean_absolute_difference_in_changes_between_members_as_percent_of_their_mean_size": 13.9}}}, {"quantity": "the principal hyperfine coupling of ²⁹Si, for the shell and along the axis where it's largest in HSE06, in MHz", "methods_and_checks": ["These are calculated by DFT in VASP, in HSE06, a dielectric-dependent PBE0, r²SCAN and PBEsol, all at HSE06's static structure, with no spin–orbit coupling. Even in the hybrids, a small isotropic part can be off by tens of per cent or more for that reason, as each record's tests on radicals show. Each cell has one k-point. For the same spin density a coupling goes as 1/S. Against measured couplings, HSE06's median error in size was 7% for nuclei other than transition-metal guests' own, which passed our check, and 39% for those, which missed it: d³ and d⁵ ions were too small, and the d⁷ and d⁸ ions of Co, Ni and Cu too large."], "members": [{"member": "Al_Si, S = 1", "HSE06": 28.3, "DD-PBE0": 30.7, "r²SCAN": 31.6, "PBEsol": 27.2}, {"member": "B_Si, S = 1", "note": "another state is close", "HSE06": 26.4, "DD-PBE0": 29.2, "r²SCAN": 29.6, "PBEsol": 24.3}, {"member": "C_O, S = 1/2", "HSE06": 48.0, "DD-PBE0": 54.5, "r²SCAN": 50.0, "PBEsol": 38.0}, {"member": "C_Si, S = 1/2", "HSE06": 41.8, "DD-PBE0": 46.0, "r²SCAN": 43.5, "PBEsol": 36.5}, {"member": "Ga_Si, S = 1", "HSE06": 27.4, "DD-PBE0": 29.6, "r²SCAN": 30.7, "PBEsol": 26.8}, {"member": "Ge_Si, S = 1/2", "HSE06": 39.5, "DD-PBE0": 42.6, "r²SCAN": 41.4, "PBEsol": 36.3}, {"member": "Mg_Si, S = 1/2", "HSE06": 34.7, "DD-PBE0": 39.8, "r²SCAN": 36.4, "PBEsol": 30.3}, {"member": "S_O, S = 1/2", "HSE06": 37.7, "DD-PBE0": 42.1, "r²SCAN": 36.9, "PBEsol": 31.8}, {"member": "Sn_Si, S = 1/2", "HSE06": 39.3, "DD-PBE0": 42.3, "r²SCAN": 41.2, "PBEsol": 37.0}], "agreement": {"margin": 1.0, "all methods": {"on_each_member's_sign": {"agree": 9, "disagree": 0}, "on_each_pair's_order": {"agree": 27, "disagree": 0, "too_close_to_tell": 9}}, "DD-PBE0 against HSE06": {"on_each_member's_sign": {"agree": 9, "disagree": 0}, "on_each_pair's_order": {"agree": 31, "disagree": 0, "too_close_to_tell": 5}, "mean_difference": 3.74, "mean_absolute_difference_as_percent_of_the_mean_size": 10.4, "mean_absolute_difference_in_changes_between_members_as_percent_of_their_mean_size": 19.0}, "r²SCAN against HSE06": {"on_each_member's_sign": {"agree": 9, "disagree": 0}, "on_each_pair's_order": {"agree": 32, "disagree": 0, "too_close_to_tell": 4}, "mean_difference": 2.02, "mean_absolute_difference_as_percent_of_the_mean_size": 6.1, "mean_absolute_difference_in_changes_between_members_as_percent_of_their_mean_size": 15.5}, "PBEsol against HSE06": {"on_each_member's_sign": {"agree": 9, "disagree": 0}, "on_each_pair's_order": {"agree": 30, "disagree": 0, "too_close_to_tell": 6}, "mean_difference": -3.88, "mean_absolute_difference_as_percent_of_the_mean_size": 10.8, "mean_absolute_difference_in_changes_between_members_as_percent_of_their_mean_size": 38.6}}}]}